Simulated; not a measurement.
{"property": "how strain changes a point defect's energies", "host": "In0.5Ga0.5As ordered in (001) planes", "formula": "InGaAs2", "defect": "Si on a site of Ga paired with a vacancy of Ga", "symbol": "Si_Ga–v_Ga", "method": "Plane-wave PAW DFT, in a supercell of 256 sites with one k-point away from Γ, Gaussian smearing of 0.01 eV and no symmetry, at 0 K and without vibrations, dispersion or spin–orbit coupling. Each charge starts from its own lowest site, structure and spin, which a search of many sites, rebonded shapes and random moves had found in r²SCAN and HSE06, without strain and with an older build. HSE06 relaxed the atoms to 0.005 eV/Å without strain, and to 0.01 at each strain of the series. DD-r²SCAN and r²SCAN each moved the atoms again, without strain. Each method has its own lattice and elastic constants, and its cutoff's middle is 390 eV in HSE06, 450 eV in DD-r²SCAN and 450 eV in r²SCAN. DD-r²SCAN is a dielectric-dependent global hybrid on r²SCAN, whose 8.0% of exact exchange is the inverse of r²SCAN's optical permittivity. Each relaxed cell was searched for lower electronic states, with an open shell's net spin held. A strained one starts from the unstrained structure and magnetic order, so another form may come lower under strain. Dipoles come from the stress less the perfect supercell's, averaged over the defect's own symmetry. Charged formation energies have Kumagai and Oba's correction, with r²SCAN's static permittivity and its slope in the strain. Their dipoles take the band edge's own slope, in place of the program's estimated offset.", "known_error": "Against measurements, and as a share of their mean size, HSE06 missed the volumes of 12 dopants in Si, Ge, GaAs and diamond by 20% on average, the pressure shifts of 16 levels in Si, Ge, GaAs and InP by 19%, and the traceless dipoles of 6 defects in Si and diamond by 26%, with every clear sign right. Most of those levels' shifts are largely the band's own. No other host was checked, and so no oxide or nitride.", "definitions": "Strain and stress are positive in tension. The conventional cell's a lies along x and its b in the plane of x and y, and tensors are listed as xx, yy, zz, yz, xz and xy. The elastic dipole is minus the formation energy's slope in the strain, with the atoms' chemical potentials fixed. The relaxation volume is that energy's slope in the pressure, where 1 Å³ is 6.24 meV/GPa. It's the crystal's change of volume at a fixed number of sites. An atom's listed neighbours are only its nearest, and may leave out bonds that are over about a tenth longer. So these volumes and the series leave out the new site that a vacancy's atom may take elsewhere, which its formation volume and enthalpy would include. This ordered cell's [1 0 0] is zinc blende's [1 1 0]. A charged defect's values depend on where its electrons go, and have the Fermi level tied to the valence band's top unless they name the conduction band. Where a strain splits either edge, dipoles and slopes take its mean, while the series takes the highest valence state and the lowest conduction one. Under biaxial strain the crystal is a film on the named plane with a free face, and under uniaxial stress a bar along the named direction with free sides, both by linear elasticity. Slopes are for the printed orientation under each equivalent plane or direction. The series takes at each sign the one that lowers the energy most, as if the defect could turn. The values hold only for the printed form and its copies under the host's symmetry. Any form on an unlike site or along an unlike bond wasn't strained, though it can lie close in energy and have slopes of the other sign.", "notes": ["By the search it can also take the charge -2, at which it wasn't strained."], "host_crystal": {"space_group": "P-4m2", "a_b_c_Å": {"HSE06": [4.16, 4.16, 5.926], "DD-r²SCAN": [4.144, 4.144, 5.91], "r²SCAN": [4.153, 4.153, 5.922]}, "volume_per_atom_Å3": {"HSE06": 25.64, "DD-r²SCAN": 25.38, "r²SCAN": 25.54}, "bulk_modulus_GPa": {"HSE06": 64, "DD-r²SCAN": 66, "r²SCAN": 64}, "elastic_constants_in_HSE06_GPa": {"C11": 119, "C12": 24, "C13": 47, "C33": 100, "C44": 47, "C66": 25}, "band_gap_eV": {"HSE06": 0.61, "DD-r²SCAN": 0.67, "r²SCAN": 0.3}, "gap_under_pressure_meV_per_GPa": {"HSE06": 103.9, "DD-r²SCAN": 99.5, "r²SCAN": 96.0}, "dipole_to_add_per_unit_charge_for_the_conduction_band_in_HSE06_eV": [5.9, 5.9, 8.3, 0.0, 0.0, 0.0]}, "states": [{"charge": -1, "net_spin_μB": 1, "structure_in_HSE06": {"point_group_within_0.04_Å": "m", "in_words": "One Si has 4 As at 2.35 to 2.43 Å, and lies on a site of Ga, which in the perfect crystal has 4 neighbours at a mean 2.49 Å. A site of Ga, which in the perfect crystal has 4 neighbours at a mean 2.49 Å, is empty, with 2 As at 2.21 to 2.22 Å, 1 As at 2.38 Å and 1 As at 2.56 Å from its middle. The largest moments, in μB, are 0.52 on As.", "nearest_atoms_Å": ["Si -2.09 0.00 -0.04", "As 2.15 -1.90 1.17", "As 2.15 1.91 1.17", "As 0.00 0.00 -1.10", "As -4.15 0.00 -1.30", "As -2.06 -1.99 1.35", "As -2.06 1.99 1.35", "As 4.27 0.00 -1.31"]}, "Bader_charges_and_volumes_in_HSE06": "Si +1.13 e and 15.3 Å³; the perfect host's As -0.83 e and 31.3 Å³; the perfect host's Ga +0.83 e and 17.1 Å³; the perfect host's In +0.84 e and 22.9 Å³", "elastic_dipole_eV": {"HSE06": [-5.4, -6.5, -7.7, 0.0, 2.3, 0.0], "DD-r²SCAN": [-5.5, -6.2, -7.7, 0.0, 2.5, 0.0], "r²SCAN": [-6.3, -6.6, -8.2, 0.0, 2.5, 0.0]}, "relaxation_volume_Å3": {"HSE06": -16.2, "DD-r²SCAN": -15.6, "r²SCAN": -17.6}, "relaxation_volume_with_the_Fermi_level_at_the_conduction_band_Å3": {"HSE06": -32.9, "DD-r²SCAN": -31.6, "r²SCAN": -33.0}, "slopes_of_the_formation_energy": {"meV_per_%_of_biaxial_strain": {"(0 0 1)": {"HSE06": 45, "DD-r²SCAN": 44, "r²SCAN": 50}}, "meV_per_%_of_strain_under_uniaxial_stress": {"[1 0 0]": {"HSE06": 17, "DD-r²SCAN": 18, "r²SCAN": 23}, "[0 1 0]": {"HSE06": 28, "DD-r²SCAN": 25, "r²SCAN": 26}}}}], "agreement_of_the_methods": "Each of the defect's volumes and slopes has 3 methods. Of the 5 that aren't close to zero, they agree on every sign, and their range is a median 11% of the largest size.", "series_in_HSE06": {"hydrostatic_pressure": {"volume_change_%": [-1.5, 0.0, 1.5], "pressure_GPa": [1.0, 0.0, -0.92], "band_gap_eV": [0.708, 0.608, 0.509], "charge_-1": {"change_in_formation_energy_meV": [-111, 0, 85], "mean_distance_from_Si_to_its_4_nearest_As_Å": [2.393, 2.403, 2.413], "mean_distance_from_an_empty_site_of_Ga_to_its_neighbours_Å": [2.285, 2.345, 2.404]}}, "biaxial_strain_on_(0 0 1)": {"strain_%": [-2.0, -1.0, 0.0, 1.0, 2.0], "stress_GPa": [-2.12, -1.02, 0.0, 0.96, 1.85], "volume_change_per_unit_strain": 1.05, "band_gap_eV": [0.675, 0.645, 0.608, 0.566, 0.484], "rise_of_the_valence_top_beyond_its_mean_slope_meV": [7, 2, 0, 1, 41], "what_spin–orbit_coupling_would_add_to_that_rise_meV": [1, 0, 0, 0, -10], "charge_-1": {"change_in_formation_energy_meV": [-147, -59, 0, 34, 10], "mean_distance_from_Si_to_its_4_nearest_As_Å": [2.392, 2.397, 2.403, 2.409, 2.415], "mean_distance_from_an_empty_site_of_Ga_to_its_neighbours_Å": [2.251, 2.301, 2.345, 2.391, 2.437]}}, "uniaxial_stress_along_[1 0 0]_unless_another_is_named": {"strain_%": [-1.0, 0.0, 1.0], "stress_GPa": [-0.99, 0.0, 0.95], "volume_change_per_unit_strain": 0.52, "band_gap_eV": [0.587, 0.608, 0.552], "rise_of_the_valence_top_beyond_its_mean_slope_meV": [39, 0, 36], "what_spin–orbit_coupling_would_add_to_that_rise_meV": [-29, 0, -25], "charge_-1": {"direction": ["[0 1 0]", null, "[1 0 0]"], "change_in_formation_energy_meV": [-71, 0, -25], "mean_distance_from_Si_to_its_4_nearest_As_Å": [2.399, 2.403, 2.405], "mean_distance_from_an_empty_site_of_Ga_to_its_neighbours_Å": [2.329, 2.345, 2.371]}}}, "run_times": ["HSE06 relaxation and search for lower states of the perfect supercell, in the DFT code (256 atoms): 104 s on one H200.", "HSE06 relaxation and search for lower states, in the DFT code (255 atoms): 105 s on one H200.", "HSE06 relaxations and searches for lower states under strain of the perfect supercell, in the DFT code, 4 runs (256 atoms): 194 to 353 s each on one H200.", "HSE06 relaxations and searches for lower states under strain, in the DFT code (255 atoms): 844 s on one H200.", "DD-r²SCAN relaxation and search for lower states of the perfect supercell, in the DFT code (256 atoms): 133 s on one H200.", "DD-r²SCAN relaxation and search for lower states, in the DFT code (255 atoms): 146 s on one H200.", "r²SCAN relaxation and search for lower states of the perfect supercell, in the DFT code (256 atoms): 312 s on 32 vCPUs (AMD EPYC).", "r²SCAN relaxation and search for lower states, in the DFT code (255 atoms): 721 s on 32 vCPUs (Intel Xeon)."]}